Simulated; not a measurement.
{"series": "The size of an interstitial Ru in crystals with a gap, at the charge +1", "what_changes": "the host", "about": "These values are gathered from the members' own records, and the series may have further members that aren't given here. A pair of members is compared in the methods that have both. The methods disagree on it if two put it in opposite orders, each by more than any stated margin, and it's otherwise too close to tell if one is within that margin. Signs are counted likewise. A percentage is null where the mean size is within the margin. Agreement between methods doesn't show that they're right.", "quantities": [{"quantity": "the relaxation volume with the Fermi level tied to the conduction band's edge, in Å³", "methods_and_checks": ["Plane-wave PAW DFT, from supercells' stresses, with each method on its own lattice. Against measurements, and as a share of their mean size, HSE06 missed the volumes of 12 dopants in Si, Ge, GaAs and diamond by 20% on average, the pressure shifts of 16 levels in Si, Ge, GaAs and InP by 19%, and the traceless dipoles of 6 defects in Si and diamond by 26%, with every clear sign right. Most of those levels' shifts are largely the band's own. No other host was checked, and so no oxide or nitride."], "members": [{"member": "4H-SiC", "HSE06": 13.2, "DD-r²SCAN": 13.7, "r²SCAN": 13.8}, {"member": "monoclinic HfO2", "HSE06": 8.8, "DD-r²SCAN": 10.6, "r²SCAN": 10.5}, {"member": "silicon", "HSE06": -0.3, "DD-r²SCAN": -0.4, "r²SCAN": -0.6}, {"member": "zinc-blende GaAs", "HSE06": 25.4, "DD-r²SCAN": 25.8, "r²SCAN": 25.6}, {"member": "α-Al2O3", "HSE06": 24.3, "DD-r²SCAN": 23.9, "r²SCAN": 24.6}], "agreement": {"margin": 0.7, "all methods": {"on_each_member's_sign": {"agree": 4, "disagree": 0, "too_close_to_tell": 1}, "on_each_pair's_order": {"agree": 10, "disagree": 0}}, "DD-r²SCAN against HSE06": {"on_each_member's_sign": {"agree": 4, "disagree": 0, "too_close_to_tell": 1}, "on_each_pair's_order": {"agree": 10, "disagree": 0}, "mean_difference": 0.44, "mean_absolute_difference_as_percent_of_the_mean_size": 4.4, "mean_absolute_difference_in_changes_between_members_as_percent_of_their_mean_size": 7.5}, "r²SCAN against HSE06": {"on_each_member's_sign": {"agree": 4, "disagree": 0, "too_close_to_tell": 1}, "on_each_pair's_order": {"agree": 10, "disagree": 0}, "mean_difference": 0.5, "mean_absolute_difference_as_percent_of_the_mean_size": 4.3, "mean_absolute_difference_in_changes_between_members_as_percent_of_their_mean_size": 6.6}}}]}